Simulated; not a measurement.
{"series": "Wet etching by NH₂O⁻, with 3 further water molecules: Si–OSiH₃, with OH or OSiH₃ on the centre", "what_changes": "the number of OSiH₃ groups on the centre", "about": "These values are gathered from the members' own records, and the series may have further members that aren't given here. A pair of members is compared in the methods that have both. The methods disagree on it if two put it in opposite orders, each by more than any stated margin, and it's otherwise too close to tell if one is within that margin. Signs are counted likewise. A percentage is null where the mean size is within the margin. Agreement between methods doesn't show that they're right.", "quantities": [{"quantity": "the free-energy barrier at 25 °C, in kJ/mol, as the largest rise from the separate reactants, their complex or an intermediate", "methods_and_checks": ["Each cluster is a free molecule, whose name gives the bond that breaks after a dash, or as atoms 1 and 2 of its SMILES, and one step's rate isn't a film's etch rate. The functionals' values are def2-TZVPD single points by PySCF 2.15.1, in SMD water unless another continuum is named, on B3LYP-D4's structures, which a learned potential proposed, and with B3LYP-D4's vibrations. Any CCSD(T) is Psi4 1.11's DLPNO, with MP2's correction to the basis limit and ωB97M-V's solvation. The separate reactants are the cluster alone, and the etchant with its waters, each at 1 mol/L but for water, which is pure. Every method's barrier is along the path whose top is the lowest found by ωB97M-V, though it may start from a minimum beside that path, and every method's highest free energy is on that same path, which needn't be the lowest by the other methods. These calculations missed their check against measurements. ωB97M-V's barriers are 13 kJ/mol (17%) off on average for molecules in water, and order 49 of 53 clearly different pairs rightly, but its differences are about as far off as the measured ones are large. Against films' etch rates it's 27 kJ/mol (30%) off for Si, Ge and their compounds, and 44 (54%) too low for metals' oxides. It orders only 24 of 35 clear pairs of films rightly, and wrongly makes nitride faster than silica in dilute HF, and Ge slower than Si in H₂O₂."], "members": [{"member": "Si(OH)₃–OSiH₃", "note": "Associative.", "ωB97M-V": 56.0, "PBE0-D3(BJ)": 66.4, "r²SCAN-D4": 60.3, "LC-ωPBE-D3(BJ)": 62.8, "CCSD(T)": 59.8, "ωB97M-V in C-PCM": 58.9}, {"member": "Si(OSiH₃)(OH)₂–OSiH₃", "note": "Associative.", "ωB97M-V": 58.1, "PBE0-D3(BJ)": 66.2, "r²SCAN-D4": 62.1, "LC-ωPBE-D3(BJ)": 64.8, "ωB97M-V in C-PCM": 59.4}], "agreement": {"margin": 4.0, "all methods": {"on_each_member's_sign": {"agree": 2, "disagree": 0}, "on_each_pair's_order": {"agree": 0, "disagree": 0, "too_close_to_tell": 1}}, "PBE0-D3(BJ) against ωB97M-V": {"on_each_member's_sign": {"agree": 2, "disagree": 0}, "on_each_pair's_order": {"agree": 0, "disagree": 0, "too_close_to_tell": 1}, "mean_difference": 9.25, "mean_absolute_difference_as_percent_of_the_mean_size": 16.2, "mean_absolute_difference_in_changes_between_members_as_percent_of_their_mean_size": null}, "r²SCAN-D4 against ωB97M-V": {"on_each_member's_sign": {"agree": 2, "disagree": 0}, "on_each_pair's_order": {"agree": 0, "disagree": 0, "too_close_to_tell": 1}, "mean_difference": 4.15, "mean_absolute_difference_as_percent_of_the_mean_size": 7.3, "mean_absolute_difference_in_changes_between_members_as_percent_of_their_mean_size": null}, "LC-ωPBE-D3(BJ) against ωB97M-V": {"on_each_member's_sign": {"agree": 2, "disagree": 0}, "on_each_pair's_order": {"agree": 0, "disagree": 0, "too_close_to_tell": 1}, "mean_difference": 6.75, "mean_absolute_difference_as_percent_of_the_mean_size": 11.8, "mean_absolute_difference_in_changes_between_members_as_percent_of_their_mean_size": null}, "ωB97M-V in C-PCM against ωB97M-V": {"on_each_member's_sign": {"agree": 2, "disagree": 0}, "on_each_pair's_order": {"agree": 0, "disagree": 0, "too_close_to_tell": 1}, "mean_difference": 2.1, "mean_absolute_difference_as_percent_of_the_mean_size": 3.7, "mean_absolute_difference_in_changes_between_members_as_percent_of_their_mean_size": null}}}, {"quantity": "the path's highest free energy above the separate reactants at 25 °C, in kJ/mol", "methods_and_checks": ["Each cluster is a free molecule, whose name gives the bond that breaks after a dash, or as atoms 1 and 2 of its SMILES, and one step's rate isn't a film's etch rate. The functionals' values are def2-TZVPD single points by PySCF 2.15.1, in SMD water unless another continuum is named, on B3LYP-D4's structures, which a learned potential proposed, and with B3LYP-D4's vibrations. Any CCSD(T) is Psi4 1.11's DLPNO, with MP2's correction to the basis limit and ωB97M-V's solvation. The separate reactants are the cluster alone, and the etchant with its waters, each at 1 mol/L but for water, which is pure. Every method's barrier is along the path whose top is the lowest found by ωB97M-V, though it may start from a minimum beside that path, and every method's highest free energy is on that same path, which needn't be the lowest by the other methods. These calculations missed their check against measurements. ωB97M-V's barriers are 13 kJ/mol (17%) off on average for molecules in water, and order 49 of 53 clearly different pairs rightly, but its differences are about as far off as the measured ones are large. Against films' etch rates it's 27 kJ/mol (30%) off for Si, Ge and their compounds, and 44 (54%) too low for metals' oxides. It orders only 24 of 35 clear pairs of films rightly, and wrongly makes nitride faster than silica in dilute HF, and Ge slower than Si in H₂O₂."], "members": [{"member": "Si(OH)₃–OSiH₃", "ωB97M-V": 32.6, "PBE0-D3(BJ)": 38.3, "r²SCAN-D4": 31.8, "LC-ωPBE-D3(BJ)": 41.0, "CCSD(T)": 38.5, "ωB97M-V in C-PCM": 28.8}, {"member": "Si(OSiH₃)(OH)₂–OSiH₃", "ωB97M-V": 36.8, "PBE0-D3(BJ)": 42.4, "r²SCAN-D4": 36.6, "LC-ωPBE-D3(BJ)": 46.0, "ωB97M-V in C-PCM": 33.3}], "agreement": {"margin": 4.0, "all methods": {"on_each_member's_sign": {"agree": 2, "disagree": 0}, "on_each_pair's_order": {"agree": 1, "disagree": 0}}, "PBE0-D3(BJ) against ωB97M-V": {"on_each_member's_sign": {"agree": 2, "disagree": 0}, "on_each_pair's_order": {"agree": 1, "disagree": 0}, "mean_difference": 5.65, "mean_absolute_difference_as_percent_of_the_mean_size": 16.3, "mean_absolute_difference_in_changes_between_members_as_percent_of_their_mean_size": 2.4}, "r²SCAN-D4 against ωB97M-V": {"on_each_member's_sign": {"agree": 2, "disagree": 0}, "on_each_pair's_order": {"agree": 1, "disagree": 0}, "mean_difference": -0.5, "mean_absolute_difference_as_percent_of_the_mean_size": 1.4, "mean_absolute_difference_in_changes_between_members_as_percent_of_their_mean_size": 14.3}, "LC-ωPBE-D3(BJ) against ωB97M-V": {"on_each_member's_sign": {"agree": 2, "disagree": 0}, "on_each_pair's_order": {"agree": 1, "disagree": 0}, "mean_difference": 8.8, "mean_absolute_difference_as_percent_of_the_mean_size": 25.4, "mean_absolute_difference_in_changes_between_members_as_percent_of_their_mean_size": 19.0}, "ωB97M-V in C-PCM against ωB97M-V": {"on_each_member's_sign": {"agree": 2, "disagree": 0}, "on_each_pair's_order": {"agree": 1, "disagree": 0}, "mean_difference": -3.65, "mean_absolute_difference_as_percent_of_the_mean_size": 10.5, "mean_absolute_difference_in_changes_between_members_as_percent_of_their_mean_size": 7.1}}}]}